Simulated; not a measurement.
{"reaction": "MoO2Cl2 + H2O → MoO(OH)2Cl2", "what": "Addition in the gas: the H–OH bond of H2O adds across Mo=O, with OH going to Mo.", "about": "One reaction of two uncharged molecules in the gas. The first is a precursor for atomic layer or chemical vapour deposition, a fragment of one or the product of its earlier exchanges, and the other a co-reactant, etchant, by-product or radical that it may meet. Such reactions run where doses overlap, and are only analogues of those on a surface. The reaction was listed by rule, so the same pair may react faster in another way, and its molecules may never have been made. Each is taken as a monomer, though some, such as BH3 and many of Al's, dimerise. Formulas show which atoms are joined, and no multiple bonds.", "method": {"program": "PySCF 2.15.1, in Gaussian basis sets with density fitting. Elements beyond Kr have scalar-relativistic core potentials, and lighter ones no relativity.", "search": "The learned potential OrbMol-v2 searched each molecule's shapes, conformers and spins. It sought the path from random guesses with the bonds half made, and by drawing the free molecules together, and followed each saddle down on both sides. Isomers of one complex are taken to interconvert freely.", "structures": "The lowest few forms of each molecule and the lowest path's saddles were relaxed in ωB97X-D3(BJ), in def2-TZVP with def2-SVP on C and H. So were that path's intermediates, and the reactants' complex and the deepest one where the potential binds them by over 34 kJ/mol, in one whole spin. That functional also gave the harmonic vibrations (by finite differences), the dipoles, the Mayer bond orders and the Hirshfeld charges, whose free atoms are spherical, spin-restricted Hartree–Fock ones.", "energies": "Single points on those structures in def2-TZVPD, with no counterpoise correction. ωB97M-V is the main method, and each molecule has the spin that is lowest in it. Open shells are unrestricted, and so is a singlet saddle, pair's complex or molecule with a partly filled d shell, where ωB97X-D3(BJ) finds that lower. Those states were tested for stability only in that functional, from which the others start. The d⁰ molecules of Cr, Ru and Os were tested too, unless a doubt says otherwise, but are taken as open shells only where all four functionals prefer that by 8 kJ/mol or more, since exact exchange favours it. Other singlet molecules are restricted and untested. r²SCAN has no exact exchange, and usually puts barriers too low. Spin–orbit coupling is left out, but for the levels of free O, OH and halogen atoms, which are from separate first-order PBE0 runs in our DFT code.", "CCSD(T)": "On restricted Hartree–Fock orbitals with a frozen core, in def2-TZVPP, plus MP2's change on going to def2-QZVPP. It isn't extrapolated to a complete basis. Transition metals' outer s and p shells, and the d shells of Ga to Br and In to I, are correlated in these valence bases with no counterpoise correction, which overbinds their saddles and complexes (by up to 26 kJ/mol, or 39%, in a few tests in MP2).", "thermal_terms": "Ideal gases at 1 bar, of rigid rotors with unscaled harmonic vibrations, each in one conformer. The entropy of modes under about 100 cm⁻¹ is damped by Grimme's formula. All the methods share these terms.", "rates": "Transition-state theory from the free reactants over each saddle, with Eckart's tunnelling. That is in series with their meeting, as hard spheres 5 Å across, and with the products' parting, by detailed balance with such a meeting (or for a single product, with its falling apart at kT/h). They're forward rates, in the limit of high pressure, with any complex in a steady state. An error of 10 kJ/mol changes one eightfold at 300 °C. The shared entropies' error can be tenfold too, and isn't in the spread."}, "known_errors": ["Against measurements on small molecules, ωB97M-V missed three of our five marks. Its reaction enthalpies are off by 7 kJ/mol on average (8%) in 27 cases with no transition metal, which passed, and by 20 (24%) in 14 with one, which missed. Its 16 rates of abstraction are off threefold on average, which passed. Its 12 other rates are off twentyfold, and their changes between like cases by 106%, which missed. The worst are its only two of transition metals: Ti(NMe2)4 with NH3 is ten million times too slow, for no known reason, and Fe(CO)4 with H2, which changes spin, 20,000 times too fast. Its 20 activation energies are off by 7 kJ/mol (42%), which missed. In that order CCSD(T), which lacks that Ti case, is off by 6%, 16%, elevenfold, eightfold and 21%. Four more cases have no calculated rate. Nearly all the rates are of silanes and germanes, and none is of Mo, W, Ru, Rh or Ir, nor of an exchange between centres, a silylation, an addition to an oxo or a transfer of O.", "In 47 random cases with a rate, most of them small, a separate search from other random starts gave one over ten times higher in 1 (2%), by 300,000 times, and over ten times lower in 2.", "DFT refines only the potential's lowest saddle for a stage, unless that fails. "], "molecules": {"MoO2Cl2": {"spin": "singlet", "charges_e": ["Mo +0.89"], "dipole_D": 1.02, "symmetry_number": 2}, "H2O": {"spin": "singlet", "reacting_bonds": ["H–O 0.96 Å, order 1.00"], "dipole_D": 2.05, "symmetry_number": 2}, "MoO(OH)2Cl2": {"spin": "singlet", "reacting_bonds": ["Mo–O 1.85 Å, order 1.11", "H–O 0.97 Å, order 0.94"], "charges_e": ["Mo +0.92"], "dipole_D": 1.88, "symmetry_number": 1}}, "the_parted_bond_in_the_product": "H–O 4.08 Å, order 0.00", "reaction_enthalpy_at_298_K_kJ_mol": {"ωB97M-V": 3.0, "PW6B95-D3(BJ)": 3.7, "PBE0-D3(BJ)": 0.8, "r²SCAN-D4": -9.8, "CCSD(T)": 20.6, "range": "30.4 kJ/mol, of values near zero", "signs": "differ"}, "of_which_zero_point_kJ_mol": 8.2, "reaction_entropy_at_298_K_J_mol_K": -148.7, "ωB97M-V_reaction_free_energy_at_1_bar_kJ_mol": {"100 °C": 58.7, "200 °C": 73.6, "300 °C": 88.2, "400 °C": 102.6}, "paths": [{"whole_spin": "singlet", "tries": 192, "path": "The lowest found. A lower one may exist.", "stages": [{"saddle_between": "the reactants' complex and the product, by descents in DFT", "imaginary_mode_cm-1": "1442i", "enthalpy_over_the_free_reactants_at_298_K_kJ_mol": {"ωB97M-V": 75.7, "PW6B95-D3(BJ)": 73.9, "PBE0-D3(BJ)": 66.7, "r²SCAN-D4": 54.5, "CCSD(T)": 84.0, "range": "29.5 kJ/mol, 42% of their mean size", "signs": "agree"}, "of_which_zero_point_kJ_mol": -0.4, "entropy_at_298_K_J_mol_K": -152.1, "parting": ["H–O 1.26 Å, order 0.39"], "forming": ["Mo–O 2.09 Å, order 0.66", "H–O 1.18 Å, order 0.51"], "charge_on_the_first_reactants_atoms_e": -0.02, "structure_Å": "Mo 0.00 0.00 0.00; Cl -1.26 1.81 0.39; Cl -1.74 -1.26 -0.81; O 1.51 0.78 -0.52; O 0.32 -0.67 1.46; O 0.95 -1.08 -1.52; H 0.43 -1.47 -2.24; H 1.59 -0.01 -1.40"}], "lowest_complexes_found": [{"what": "the reactants' complex", "enthalpy_over_the_free_reactants_at_298_K_kJ_mol": {"ωB97M-V": -36.4, "PW6B95-D3(BJ)": -31.1, "PBE0-D3(BJ)": -30.9, "r²SCAN-D4": -33.7, "range": "5.5 kJ/mol, 17% of their mean size", "signs": "agree"}, "entropy_at_298_K_J_mol_K": -133.5, "parting": ["H–O 0.97 Å, order 0.96"], "forming": ["Mo–O 2.43 Å, order 0.23", "H–O 3.51 Å, order 0.00"], "charge_on_the_first_reactants_atoms_e": -0.14}]}], "rates": {"°C": [100, 200, 300, 400], "log10_rate_constant_cm3_per_molecule_and_s": {"ωB97M-V": [-24.3, -22.2, -20.7, -19.6], "PW6B95-D3(BJ)": [-24.0, -22.0, -20.5, -19.5], "PBE0-D3(BJ)": [-23.0, -21.2, -19.9, -18.9], "r²SCAN-D4": [-21.3, -19.8, -18.8, -18.0], "CCSD(T)": [-25.4, -23.1, -21.4, -20.3], "range": [4.1, 3.3, 2.6, 2.3]}, "ωB97M-V_log10_chance_per_collision": [-15.0, -12.9, -11.5, -10.5], "ωB97M-V_limited_at_300_°C_by": "a saddle", "ωB97M-V_tunnelling_factor_at_the_highest_saddle": [5.0, 2.5, 1.8, 1.5]}, "doubts": ["A single product has to lose its energy in collisions, so at a reactor's low pressure the rate can be far lower, or the product may fall apart in another way."], "run_times": ["search over shapes, conformers and spins, with the learned potential OrbMol-v2, 3 runs (3 to 8 atoms): 13 to 38 s each on 4 vCPUs (AMD EPYC, Intel Xeon).", "ωB97X-D3(BJ) relaxations and vibrations, and single points in four functionals, in PySCF, 2 runs (5 to 8 atoms): 182 to 659 s each on 8 vCPUs (Intel Xeon).", "ωB97X-D3(BJ) relaxations and vibrations, and single points in four functionals, in PySCF (3 atoms): 18 s on 4 vCPUs (AMD EPYC).", "search for a reaction's path, with the learned potential OrbMol-v2, 2 runs (8 atoms): 127 to 314 s each on 16 vCPUs (AMD EPYC).", "ωB97X-D3(BJ) saddle search and vibrations, and single points in four functionals, in PySCF (8 atoms): 817 s on 8 vCPUs (AMD EPYC).", "ωB97X-D3(BJ) relaxation of a complex, its vibrations, and single points in four functionals, in PySCF (8 atoms): 360 s on 8 vCPUs (AMD EPYC).", "CCSD(T) in a triple-zeta basis, and MP2 in that and a quadruple-zeta one, in PySCF, 2 runs (8 atoms): 481 to 980 s each on 16 vCPUs (AMD EPYC).", "CCSD(T) in a triple-zeta basis, and MP2 in that and a quadruple-zeta one, in PySCF (5 atoms): 304 s on 8 vCPUs (AMD EPYC).", "CCSD(T) in a triple-zeta basis, and MP2 in that and a quadruple-zeta one, in PySCF (3 atoms): 5 s on 4 vCPUs (AMD EPYC)."]}